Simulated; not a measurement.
{"series": "Ordered monolayers: R–OH → RO* + H*; bare rutile TiO₂(110); 5.23 molecules per nm²", "what_changes": "the tail", "about": "These values are gathered from the members' own records, and the series may have further members that aren't given here. A pair of members is compared in the methods that have both. The methods disagree on it if two put it in opposite orders, each by more than any stated margin, and it's otherwise too close to tell if one is within that margin. Signs are counted likewise. A percentage is null where the mean size is within the margin. Agreement between methods doesn't show that they're right.", "quantities": [{"quantity": "the energy of the equation, per molecule, in eV", "members": [{"member": "R = butyl", "note": "Not every molecule has a bond to the face, going by distances. Protons moved as it relaxed. In each cell the molecules have given 1 to the face, where by the equation they give 2. The values are of the relaxed structure.", "rev-vdW-DF2": -1.17, "r²SCAN+rVV10": -1.25, "optB88-vdW": -1.36, "BEEF-vdW": -0.89}, {"member": "R = phenyl", "note": "Not every molecule has a bond to the face, going by distances. Protons moved as it relaxed. In each cell the molecules have given 1 to the face, where by the equation they give 2. The values are of the relaxed structure.", "rev-vdW-DF2": -1.09, "r²SCAN+rVV10": -1.21, "optB88-vdW": -1.3, "BEEF-vdW": -0.75}, {"member": "R = octyl", "note": "Not every molecule has a bond to the face, going by distances. Protons moved as it relaxed. In each cell the molecules have given 1 to the face, where by the equation they give 2. The values are of the relaxed structure.", "rev-vdW-DF2": -1.49, "r²SCAN+rVV10": -1.58, "optB88-vdW": -1.85, "BEEF-vdW": -1.1}, {"member": "R = dodecyl", "note": "Not every molecule has a bond to the face, going by distances. Protons moved as it relaxed. In each cell the molecules have given 1 to the face, where by the equation they give 2. The values are of the relaxed structure.", "rev-vdW-DF2": -1.84, "r²SCAN+rVV10": -1.94, "optB88-vdW": -2.34, "BEEF-vdW": -1.35}, {"member": "R = octadecyl", "note": "Not every molecule has a bond to the face, going by distances. Protons moved as it relaxed. In each cell the molecules have given 1 to the face, where by the equation they give 2. The values are of the relaxed structure.", "rev-vdW-DF2": -2.3, "r²SCAN+rVV10": -2.36, "optB88-vdW": -2.97, "BEEF-vdW": -1.86}], "agreement": {"margin": 0.1, "r²SCAN+rVV10 against rev-vdW-DF2": {"on_each_member's_sign": {"agree": 5, "disagree": 0}, "on_each_pair's_order": {"agree": 9, "disagree": 0, "too_close_to_tell": 1}, "mean_difference": -0.09, "mean_absolute_difference_as_percent_of_the_mean_size": 5.7, "mean_absolute_difference_in_changes_between_members_as_percent_of_their_mean_size": 4.5}, "optB88-vdW against rev-vdW-DF2": {"on_each_member's_sign": {"agree": 5, "disagree": 0}, "on_each_pair's_order": {"agree": 9, "disagree": 0, "too_close_to_tell": 1}, "mean_difference": -0.386, "mean_absolute_difference_as_percent_of_the_mean_size": 24.5, "mean_absolute_difference_in_changes_between_members_as_percent_of_their_mean_size": 40.5}, "BEEF-vdW against rev-vdW-DF2": {"on_each_member's_sign": {"agree": 5, "disagree": 0}, "on_each_pair's_order": {"agree": 9, "disagree": 0, "too_close_to_tell": 1}, "mean_difference": 0.388, "mean_absolute_difference_as_percent_of_the_mean_size": 24.6, "mean_absolute_difference_in_changes_between_members_as_percent_of_their_mean_size": 16.8}}}, {"quantity": "the change of work function, in eV"}]}